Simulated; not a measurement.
{"reaction": "Pt(CH3)2CpF + HF → Pt(CH3)CpF2 + CH4", "what": "Protolysis in the gas: the F of HF takes the place of CH3 on Pt, and that leaves with its H.", "abbreviations": {"Cp": "cyclopentadienyl, C5H5"}, "about": "One reaction of two uncharged molecules in the gas. The first is a precursor for atomic layer or chemical vapour deposition, a fragment of one or the product of its earlier exchanges, and the other a co-reactant, etchant, by-product or radical that it may meet. Such reactions run where doses overlap, and are only analogues of those on a surface. The reaction was listed by rule, so the same pair may react faster in another way, and its molecules may never have been made. Each is taken as a monomer, though some, such as BH3 and many of Al's, dimerise. Formulas show which atoms are joined, and no multiple bonds.", "method": {"program": "PySCF 2.15.1, in Gaussian basis sets with density fitting. Elements beyond Kr have scalar-relativistic core potentials, and lighter ones no relativity.", "search": "The learned potential OrbMol-v2 searched each molecule's shapes, conformers and spins. It sought the path from random guesses with the bonds half made, and by drawing the free molecules together, and followed each saddle down on both sides. Isomers of one complex are taken to interconvert freely.", "structures": "The lowest few forms of each molecule and the lowest path's saddles were relaxed in ωB97X-D3(BJ), in def2-TZVP with def2-SVP on C and H. So were that path's intermediates, and the reactants' complex and the deepest one where the potential binds them by over 34 kJ/mol, in one whole spin. That functional also gave the harmonic vibrations (by finite differences), the dipoles, the Mayer bond orders and the Hirshfeld charges, whose free atoms are spherical, spin-restricted Hartree–Fock ones.", "energies": "Single points on those structures in def2-TZVPD, with no counterpoise correction. ωB97M-V is the main method, and each molecule has the spin that is lowest in it. Open shells are unrestricted, and so is a singlet saddle, pair's complex or molecule with a partly filled d shell, where ωB97X-D3(BJ) finds that lower. Those states were tested for stability only in that functional, from which the others start. The d⁰ molecules of Cr, Ru and Os were tested too, unless a doubt says otherwise, but are taken as open shells only where all four functionals prefer that by 8 kJ/mol or more, since exact exchange favours it. Other singlet molecules are restricted and untested. r²SCAN has no exact exchange, and usually puts barriers too low. Spin–orbit coupling is left out, but for the levels of free O, OH and halogen atoms, which are from separate first-order PBE0 runs in our DFT code.", "CCSD(T)": "On restricted Hartree–Fock orbitals with a frozen core, in def2-TZVPP, plus MP2's change on going to def2-QZVPP. It isn't extrapolated to a complete basis. Transition metals' outer s and p shells, and the d shells of Ga to Br and In to I, are correlated in these valence bases with no counterpoise correction, which overbinds their saddles and complexes (by up to 26 kJ/mol, or 39%, in a few tests in MP2).", "thermal_terms": "Ideal gases at 1 bar, of rigid rotors with unscaled harmonic vibrations, each in one conformer. The entropy of modes under about 100 cm⁻¹ is damped by Grimme's formula. All the methods share these terms.", "rates": "Transition-state theory from the free reactants over each saddle, with Eckart's tunnelling. That is in series with their meeting, as hard spheres 5 Å across, and with the products' parting, by detailed balance with such a meeting (or for a single product, with its falling apart at kT/h). They're forward rates, in the limit of high pressure, with any complex in a steady state. An error of 10 kJ/mol changes one eightfold at 300 °C. The shared entropies' error can be tenfold too, and isn't in the spread."}, "known_errors": ["Against measurements on small molecules, ωB97M-V missed three of our five marks. Its reaction enthalpies are off by 7 kJ/mol on average (8%) in 27 cases with no transition metal, which passed, and by 20 (24%) in 14 with one, which missed. Its 16 rates of abstraction are off threefold on average, which passed. Its 12 other rates are off twentyfold, and their changes between like cases by 106%, which missed. The worst are its only two of transition metals: Ti(NMe2)4 with NH3 is ten million times too slow, for no known reason, and Fe(CO)4 with H2, which changes spin, 20,000 times too fast. Its 20 activation energies are off by 7 kJ/mol (42%), which missed. In that order CCSD(T), which lacks that Ti case, is off by 6%, 16%, elevenfold, eightfold and 21%. Four more cases have no calculated rate. Nearly all the rates are of silanes and germanes, and none is of Mo, W, Ru, Rh or Ir, nor of an exchange between centres, a silylation, an addition to an oxo or a transfer of O.", "In 47 random cases with a rate, most of them small, a separate search from other random starts gave one over ten times higher in 1 (2%), by 300,000 times, and over ten times lower in 2.", "DFT refines only the potential's lowest saddle for a stage, unless that fails. "], "molecules": {"Pt(CH3)2CpF": {"spin": "singlet", "reacting_bonds": ["Pt–C 2.04 Å, order 0.91"], "charges_e": ["Pt +0.53"], "dipole_D": 4.74, "symmetry_number": 1}, "HF": {"spin": "singlet", "reacting_bonds": ["H–F 0.93 Å, order 0.97"], "dipole_D": 1.9, "symmetry_number": 1}, "Pt(CH3)CpF2": {"spin": "singlet", "reacting_bonds": ["Pt–F 1.96 Å, order 0.68"], "charges_e": ["Pt +0.59"], "dipole_D": 7.52, "symmetry_number": 1}, "CH4": {"spin": "singlet", "reacting_bonds": ["H–C 1.10 Å, order 1.00"], "dipole_D": 0.0, "symmetry_number": 12}}, "reaction_enthalpy_at_298_K_kJ_mol": {"ωB97M-V": 30.0, "PW6B95-D3(BJ)": 23.8, "PBE0-D3(BJ)": 31.6, "r²SCAN-D4": 12.6, "CCSD(T)": 39.7, "range": "27.1 kJ/mol, 98% of their mean size", "signs": "agree"}, "of_which_zero_point_kJ_mol": 1.9, "reaction_entropy_at_298_K_J_mol_K": -2.8, "ωB97M-V_reaction_free_energy_at_1_bar_kJ_mol": {"100 °C": 31.0, "200 °C": 31.4, "300 °C": 31.9, "400 °C": 32.6}, "paths": [{"whole_spin": "singlet", "tries": 168, "path": "The lowest that one search found. A lower one may exist.", "another_search": "Those tries were in two searches, and the other's path is 1.9 powers of ten slower at 300 °C in ωB97M-V.", "stages": [{"saddle_between": "the reactants' complex and the products' complex, by descents on the potential, whose saddle is like this one", "imaginary_mode_cm-1": "668i", "enthalpy_over_the_free_reactants_at_298_K_kJ_mol": {"ωB97M-V": 151.6, "PW6B95-D3(BJ)": 153.1, "PBE0-D3(BJ)": 140.9, "r²SCAN-D4": 119.9, "range": "33.2 kJ/mol, 23% of their mean size", "signs": "agree"}, "of_which_zero_point_kJ_mol": -2.6, "entropy_at_298_K_J_mol_K": -138.3, "parting": ["Pt–C 2.23 Å, order 0.57", "H–F 1.38 Å, order 0.26"], "forming": ["Pt–F 2.13 Å, order 0.37", "H–C 1.28 Å, order 0.51"], "other_bonds_between_the_two": ["Pt–H 1.82 Å, order 0.16"], "charge_on_the_first_reactants_atoms_e": 0.25, "structure_Å": "Pt 0.00 0.00 0.00; C 0.06 1.89 -0.65; H 1.11 2.21 -0.79; H -0.44 2.49 0.12; H -0.50 1.89 -1.60; C 1.48 0.38 1.62; H 1.98 -0.59 1.56; H 1.33 0.57 2.71; H 2.10 1.19 1.24; C 2.64 -2.45 -0.60; H 2.99 -3.43 -0.25; C 3.49 -1.26 -0.73; H 4.55 -1.22 -0.49; C 2.73 -0.23 -1.19; H 3.07 0.78 -1.40; C 1.33 -0.70 -1.37; H 0.88 -0.49 -2.36; C 1.38 -2.15 -1.00; H 0.53 -2.83 -1.07; F -1.32 -0.43 -1.35; F -1.17 0.60 1.68; H 0.21 0.53 1.73"}], "lowest_complexes_found": [{"what": "the reactants' complex", "enthalpy_over_the_free_reactants_at_298_K_kJ_mol": {"ωB97M-V": -65.2, "PBE0-D3(BJ)": -64.6, "r²SCAN-D4": -66.2, "range": "1.6 kJ/mol, 2% of their mean size", "signs": "agree"}, "entropy_at_298_K_J_mol_K": -132.0, "parting": ["Pt–C 2.05 Å, order 0.91", "H–F 0.97 Å, order 0.84"], "forming": ["Pt–F 3.47 Å, order 0.05", "H–C 3.95 Å, order 0.00"], "other_bonds_between_the_two": ["F–H 1.49 Å, order 0.16"], "charge_on_the_first_reactants_atoms_e": 0.17}]}], "rates": {"°C": [100, 200, 300, 400], "log10_rate_constant_cm3_per_molecule_and_s": {"ωB97M-V": [-34.7, -30.1, -27.0, -24.9], "PW6B95-D3(BJ)": [-34.9, -30.3, -27.2, -25.0], "PBE0-D3(BJ)": [-33.2, -28.9, -26.1, -24.1], "r²SCAN-D4": [-30.3, -26.6, -24.2, -22.4], "range": [4.6, 3.7, 3.0, 2.6]}, "ωB97M-V_log10_chance_per_collision": [-25.4, -20.9, -17.8, -15.7], "ωB97M-V_limited_at_300_°C_by": "a saddle", "ωB97M-V_tunnelling_factor_at_the_highest_saddle": [1.3, 1.2, 1.1, 1.1]}, "doubts": ["Some of these results are doubtful; see the notes after them."], "notes_on_the_results": {"doubts": ["A complex didn't converge in PW6B95-D3(BJ).", "On the potential the singlet saddle's descent towards the products stops in a strained form, about 100 kJ/mol over them. The way between the two wasn't sought, so the barrier may be higher."]}, "run_times": ["search over shapes, conformers and spins, with the learned potential OrbMol-v2, 4 runs (2 to 20 atoms): 9 to 124 s each on 4 vCPUs (AMD EPYC, Intel Xeon).", "ωB97X-D3(BJ) relaxations and vibrations, and single points in four functionals, in PySCF, 2 runs (17 to 20 atoms): 1,954 to 2,593 s each on 8 vCPUs (AMD EPYC, Intel Xeon).", "ωB97X-D3(BJ) relaxations and vibrations, and single points in four functionals, in PySCF, 2 runs (2 to 5 atoms): 10 to 15 s each on 4 vCPUs (AMD EPYC).", "search for a reaction's path, with the learned potential OrbMol-v2, 2 runs (22 atoms): 791 to 902 s each on 16 vCPUs (AMD EPYC).", "ωB97X-D3(BJ) saddle search and vibrations, and single points in four functionals, in PySCF, 2 runs (22 atoms): 1,458 to 4,294 s each on 8 vCPUs (AMD EPYC, Intel Xeon).", "ωB97X-D3(BJ) relaxation of a complex, its vibrations, and single points in four functionals, in PySCF, 2 runs (22 atoms): 2,114 to 7,803 s each on 8 vCPUs (AMD EPYC, Intel Xeon).", "CCSD(T) in a triple-zeta basis, and MP2 in that and a quadruple-zeta one, in PySCF, 2 runs (17 to 20 atoms): 4,979 to 7,900 s each on 32 vCPUs (AMD EPYC).", "CCSD(T) in a triple-zeta basis, and MP2 in that and a quadruple-zeta one, in PySCF, 2 runs (2 to 5 atoms): 4 to 7 s each on 4 vCPUs (AMD EPYC)."]}